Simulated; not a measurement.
{"subject": "Segregation of Mo to the Σ5 (310)[001] symmetric tilt boundary of W (bcc)", "series": ["Guests at the Σ5 (310)[001] symmetric tilt boundary of W (bcc), in which the guest changes", "Mo at the grain boundaries of W (bcc), in which the boundary changes", "Mo at the Σ5 (310)[001] symmetric tilt boundary of bcc metals, in which the host changes"], "method": "Plane-wave PAW r²SCAN, at a cutoff of 450 eV, with no spin–orbit coupling, zero-point energy or entropy. The periodic cell has 130 sites and one guest for every 0.79 nm² of the boundary, 9.4 Å from its images. Its size is fixed, and its second boundary, whose atoms are held, is 13.3 Å away. The learned potential PET-MAD proposed forms at the boundary from 19 starts. r²SCAN relaxed 4 of those forms, mostly the likeliest to be lowest. The perfect crystal, in a cell of 128 sites, was searched likewise. The starts had the guest both on sites and in holes, and an atom that it replaces goes to the perfect crystal. A guest beside a vacancy wasn't tried, and a large one may lie lower there. Relaxations ran to 0.015 eV/Å, looser than the program's default, on 5 k-points with a Gaussian smearing of 0.25 eV. Each energy is a single point on 26 k-points, at a smearing of 0.15 eV, with a search for lower electronic states, extrapolated to no smearing. In those the program solves a few k-points and interpolates to the rest, which isn't its default, and the search's trials take a coarser mesh. The other cells' meshes are about as dense. The other methods are such single points on r²SCAN's lowest structures, scaled to their own volume of W: PBEsol (330 eV, lengths × 0.9952) and RPBE (330 eV, lengths × 1.0091). Neighbours are an element's atoms up to 1.25 times as far as its nearest. A segregation energy is a form's energy less that of the guest's lowest form in the perfect crystal, so a negative one means that the boundary binds it. Whether the guest would dissolve or precipitate isn't tested.", "known_errors": "In our tests on 14 cases in metals, twice the area moved the lowest segregation energy by 0.04 eV on average (6% of the mean size, and at most 0.20 eV), and the change in the work of separation by 0.05 eV on average (5% of the mean size, and at most 0.39 eV). Harder searches on other potentials found a form over 0.05 eV lower, in the bulk or at the boundary, in none of 40 random cases, and on the faces in 1 of 40.", "lab_check": "This sort missed its lab check, of segregation energies in metals. Differences between guests' enthalpies in one metal were off by 0.43 eV, or 139% of their measured size. The median of three of our higher-energy boundaries stood for a polycrystal. Ours is the lowest site's energy at 0 K, while a measurement is made hot, and averages over many sites.", "clean_boundary": {"method": "r²SCAN", "crystal": "bcc", "sigma": 5, "disorientation_deg": 36.87, "energy_J_m2": 2.387, "excess_volume_A": 0.31, "work_of_separation_J_m2": 5.77, "roomiest_hole_radius_A": 2.23, "roomiest_hole_radius_in_the_bulk_A": 1.77, "repeat_in_coincidence_cells": 1, "found_by": "A search of 2,115 trials on interatomic potentials, ranked by the learned PET-MAD, varied the grains' slide, the boundary's number of atoms and its repeat, at the crystal's composition. r²SCAN relaxed the lowest candidates, and this is the lowest of those that ended soundly, or the simplest that ties with it."}, "in_the_perfect_crystal": [{"form": "in place of W", "r²SCAN": {"site_without_the_guest": {"neighbours": "14 W at a mean 2.92 Å", "Voronoi_volume_A3": 15.9}, "guest_to_neighbours_A": {"W": [2.74, 2.74, 2.74, 2.74, 2.74, 2.74, 2.74, 2.74, 3.17, 3.17, 3.17, 3.17, 3.17, 3.17]}, "guest_Voronoi_volume_A3": 15.9, "largest_move_of_the_host_A": 0.0, "guest_Bader_charge_e": 0.17}}], "at_the_boundary": [{"form": "in place of W, 1.2 Å from the plane", "such_places_per_nm2": 12.6, "r²SCAN": {"site_without_the_guest": {"neighbours": "11 W at a mean 2.89 Å", "Voronoi_volume_A3": 16.9}, "guest_to_neighbours_A": {"W": [2.55, 2.66, 2.67, 2.67, 2.74, 2.77, 3.09, 3.12, 3.14, 3.17, 3.18]}, "guest_Voronoi_volume_A3": 16.9, "largest_move_of_the_host_A": 0.02, "guest_Bader_charge_e": 0.15, "segregation_energy_eV": -0.11}}, {"form": "in place of W, on the plane (the roomiest site)", "such_places_per_nm2": 6.3, "r²SCAN": {"site_without_the_guest": {"neighbours": "14 W at a mean 3.03 Å", "Voronoi_volume_A3": 18.0}, "guest_to_neighbours_A": {"W": [2.67, 2.67, 2.67, 2.68, 3.02, 3.02, 3.09, 3.09, 3.18, 3.18, 3.24, 3.24]}, "guest_Voronoi_volume_A3": 17.9, "largest_move_of_the_host_A": 0.01, "guest_Bader_charge_e": 0.19, "segregation_energy_eV": -0.1}}, {"form": "in place of W, 2.1 Å from the plane", "such_places_per_nm2": 12.6, "r²SCAN": {"site_without_the_guest": {"neighbours": "13 W at a mean 2.92 Å", "Voronoi_volume_A3": 16.5}, "guest_to_neighbours_A": {"W": [2.67, 2.68, 2.73, 2.74, 2.76, 2.76, 2.77, 3.03, 3.14, 3.17, 3.17, 3.18, 3.19]}, "guest_Voronoi_volume_A3": 16.5, "largest_move_of_the_host_A": 0.02, "guest_Bader_charge_e": 0.09, "segregation_energy_eV": -0.04}}, {"form": "in place of W, 3.2 Å from the plane (the tightest site)", "such_places_per_nm2": 12.6, "r²SCAN": {"site_without_the_guest": {"neighbours": "13 W at a mean 2.90 Å", "Voronoi_volume_A3": 15.9}, "guest_to_neighbours_A": {"W": [2.65, 2.73, 2.73, 2.74, 2.74, 2.74, 2.76, 2.76, 3.16, 3.16, 3.17, 3.17, 3.19]}, "guest_Voronoi_volume_A3": 15.8, "largest_move_of_the_host_A": 0.01, "guest_Bader_charge_e": 0.15, "segregation_energy_eV": -0.02}}], "lowest_form": {"segregation_energy_eV": {"r²SCAN": -0.11, "PBEsol": -0.1, "RPBE": -0.1}, "agreement": "The methods agree on the sign. In r²SCAN, PBEsol and RPBE the boundary binds the guest. They span 0.01 eV, or 9% of the largest."}, "cohesion": {"method": "The cell is parted at the weakest cut that was found for the clean boundary (others may be as weak) by 13 Å of vacuum, with a dipole correction, and relaxed. The change in the work of separation is the guest's energy on the faces less that in its lowest form at the boundary (Rice and Wang's measure), so a positive one strengthens it and a negative one embrittles it. This is ideal brittle parting, with no plasticity, and it matters only as far as the guest gathers there. r²SCAN relaxed 3 of the potential's forms on the faces.", "lab_check": "This sort passed its lab check, of the sign of a guest's effect on cohesion in metals. Most of those measurements are loose, and the size of the change is unchecked.", "with_the_guest_in_its_lowest_form_on_or_just_under_either_face": {"form": "in place of W, in the outermost plane of a face", "r²SCAN": {"site_without_the_guest": {"neighbours": "8 W at a mean 2.87 Å"}, "guest_to_neighbours_A": {"W": [2.57, 2.58, 2.64, 2.65, 2.99, 3.19, 3.19]}, "largest_move_of_the_host_A": 0.03, "guest_Bader_charge_e": -0.05, "change_in_work_function_eV": -0.05, "segregation_energy_eV": -0.44}, "change_in_work_of_separation_eV_per_guest": {"r²SCAN": -0.33, "PBEsol": -0.29, "RPBE": -0.31}, "at_this_coverage": {"r²SCAN": {"J_m2": -0.07, "percent_of_the_clean_work": -1.2}}, "agreement": "The methods agree on the sign. In r²SCAN, PBEsol and RPBE it lowers the work of separation of the boundary. They span 0.04 eV, or 12% of the largest."}, "with_the_guest_left_where_that_cut_finds_it": "the same form"}, "structure": {"about": "The lowest form at the boundary, relaxed in r²SCAN, in Å, from the guest outwards. The boundary is normal to z.", "cell": [[7.922, 5.011, 0.0], [-7.922, 5.011, 0.0], [0.0, 0.0, 26.677]], "atoms": "Mo 0.00 0.00 0.00; W -0.74 0.00 2.44; W 1.51 1.02 -1.94; W 1.50 -2.00 -0.92; W 1.21 2.04 1.23; W -1.65 1.02 -1.93; W -1.66 -2.01 -0.92; W -1.97 2.05 1.23; W -0.07 -1.00 -2.95; W -0.08 3.00 -0.92; W 3.17 0.00 -0.01; W -3.18 0.00 0.00; W -0.37 -2.98 1.22; W 2.43 0.00 2.46; W 0.91 -2.00 3.37; W 2.79 -2.97 1.22; W 3.10 -1.00 -2.95; W 3.09 3.00 -0.92; W -0.07 2.01 -3.94; W -0.07 -3.99 -1.94; W -3.24 -1.00 -2.95; W -2.25 -2.00 3.37; W -0.67 3.01 3.37; W 0.91 1.02 4.39; W -3.91 0.00 2.46; W 4.38 2.04 1.22; W -2.26 1.02 4.38; W 2.50 3.01 3.37; W 1.52 0.01 -4.94; W 4.68 1.02 -1.94; W 4.67 -2.01 -0.92; W 1.51 -3.00 -3.94; W 1.52 4.01 -2.95; W -1.65 0.01 -4.93; W -1.66 -3.00 -3.94; W -4.82 1.02 -1.94; W 3.10 2.01 -3.94; W -3.24 2.01 -3.94; W -0.68 -1.00 5.40; W 4.08 -2.00 3.37; W -0.68 -3.99 4.39; W 2.49 -1.00 5.40; W 4.08 1.02 4.39; W 5.60 0.00 2.46; W -0.07 -2.00 -5.95; W 6.33 0.00 -0.01; W -6.35 0.00 -0.01; W -3.85 -1.00 5.40; W -0.68 2.01 6.39; W 0.91 4.01 5.40; W 4.69 0.01 -4.94; W 1.52 3.01 -5.95; W -1.65 3.01 -5.95; W -4.82 0.01 -4.94; W 3.10 -2.00 -5.95; W 6.27 -1.00 -2.95; W -0.07 1.01 -6.95; W -5.43 1.02 4.39; W -3.24 -2.00 -5.95; W 0.91 -3.00 6.39; W 2.49 2.01 6.39; W -2.26 -3.00 6.39; W 0.91 0.01 7.39; W -7.08 0.00 2.46; W 3.10 1.01 -6.95; W -2.26 0.01 7.39; W -3.85 2.01 6.39; W -3.24 1.01 -6.95; W 5.66 -1.00 5.40; W 1.52 -0.99 -7.94; W 1.51 -4.00 -6.95; W -1.65 -0.99 -7.94; W 4.07 0.01 7.39; W -0.68 -2.00 8.40; W -0.07 4.02 -7.94; W 0.91 3.01 8.40; W 2.49 -2.00 8.40; W -5.43 0.01 7.39; W -2.26 3.01 8.40; W 4.69 -0.99 -7.94; W 7.86 0.01 -4.94; W 1.52 2.00 -8.95; W -1.65 2.00 -8.95; W -4.82 -0.99 -7.94; W 6.27 1.01 -6.95; W -0.07 -3.01 -8.95; W -3.85 -2.00 8.40; W -0.68 1.01 9.40; W 2.49 1.01 9.40; W 3.10 -3.01 -8.95; W -0.07 0.02 -9.96; W -3.85 1.01 9.40; W 0.91 -4.00 9.40; W 4.69 2.00 -8.95; W 7.24 0.01 7.39; W 3.09 0.02 -9.96; W 0.90 -0.99 10.39; W -3.24 0.02 -9.96; W -2.27 -0.99 10.39; W 5.66 1.01 9.40; W -0.68 4.02 10.39; W -1.58 -1.99 -10.88; W 1.58 -1.99 -10.88; W 4.07 -0.99 10.39; W 0.00 3.02 -10.88; W 0.91 2.00 11.40; W -5.43 -0.99 10.39; W 6.26 0.02 -9.96; W -2.26 2.00 11.40; W -0.68 -3.01 11.40; W -6.41 0.02 -9.96; W -4.75 -1.99 -10.88; W 4.75 -1.99 -10.88; W 2.49 -3.01 11.40; W 1.21 0.98 -12.11; W 4.07 2.00 11.40; W -1.96 0.98 -12.11; W -0.67 0.02 12.42; W 2.50 0.02 12.42; W -0.37 -4.03 -12.11; W 4.38 0.98 -12.11; W -3.84 0.02 12.42; W -5.13 0.98 -12.11; W 0.84 -1.99 13.33; W 5.66 0.02 12.42; W -2.33 -1.99 13.33; W -0.74 3.02 13.33; W 2.42 3.02 13.33; W 4.01 -1.99 13.33; W -7.01 0.02 12.42"}, "run_times": ["relaxations with the learned potential PET-MAD, which propose the guest's sites, 3 runs (128 to 130 atoms): 67 to 133 s each on 16 vCPUs (AMD EPYC, Intel Xeon).", "r²SCAN relaxation, 10 runs (128 to 130 atoms): 264 to 925 s each on 8 vCPUs (AMD EPYC, Intel Xeon).", "r²SCAN single point, with a search for lower electronic states, in the DFT code, 3 runs (128 to 130 atoms): 727 to 1,268 s each on 16 vCPUs (AMD EPYC 9755, Intel Xeon).", "PBEsol stresses of the perfect crystal, for its lattice, in the DFT code (1 atoms): 4 s on 16 vCPUs (AMD EPYC).", "PBEsol single point, with a search for lower electronic states, in the DFT code, 4 runs (128 to 130 atoms): 14 to 21 s each on one H100.", "RPBE stresses of the perfect crystal, for its lattice, in the DFT code (1 atoms): 5 s on 16 vCPUs (AMD EPYC).", "RPBE single point, with a search for lower electronic states, in the DFT code, 4 runs (128 to 130 atoms): 13 to 22 s each on one H100.", "r²SCAN single point, with a search for lower electronic states, in the DFT code, 7 runs (130 to 131 atoms): 44 to 74 s each on one H100.", "r²SCAN relaxation, 5 runs (130 to 131 atoms): 15 to 30 s each on one H100.", "PBEsol single point, with a search for lower electronic states, in the DFT code, 2 runs (130 atoms): 780 to 2,101 s each on 16 vCPUs (Intel Xeon).", "RPBE single point, with a search for lower electronic states, in the DFT code, 2 runs (130 atoms): 629 to 673 s each on 16 vCPUs (AMD EPYC, Intel Xeon)."]}